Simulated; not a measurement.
{"formula": "Y6MoSb2", "space_group": "P-62m", "property": "a calculation that gave no result", "of": {"calculation": "magnetocrystalline anisotropy", "settings": {"functional": "r2SCAN", "self-consistent": false}}, "method": {"name": "magnetocrystalline anisotropy, for the crystal as relaxed in r²SCAN+rVV10", "program": "dft"}, "caution": "The crystal's structure or ground state is in some doubt; see the notes after the results.", "structure": {"cell": {"a": 8.149, "c": 4.346}, "sites": [["Y", "3f", 0.4019, 0, 0], ["Y", "3g", 0.7609, 0, 0.5], ["Mo", "1a", 0, 0, 0], ["Sb", "2d", "1/3", "2/3", 0.5]], "relaxed_in": "r²SCAN+rVV10", "starting_structure": "a guess, made by putting other elements into another crystal's structure, and relaxing or resizing it with learned potentials"}, "ground_state": {"method": "r²SCAN+rVV10", "program": "dft", "energy_above_hull_meV_per_atom": 41, "magnetic_order": "ferrimagnetic"}, "notes_on_the_results": {"notes": ["The anisotropy is not settled, since the spins' response to spin–orbit coupling could not be solved.", "The remaining notes are on the crystal's structure and ground state.", "DFT often gives a metal weak moments that the real one lacks, so this one's may not be real."]}, "run_times": {"this_calculation": ["r²SCAN single point with force-theorem magnetic anisotropy, stopped by an error, 2 runs (9 atoms, 225 k-points, spin-polarised): 78 s to 2.0 min each on 16 vCPUs (AMD EPYC)."]}}